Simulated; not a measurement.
{"property": "how strain changes a point defect's energies", "host": "wurtzite GaN", "formula": "GaN", "defect": "Be on a site of Ga paired with Mn on a site of Ga", "symbol": "Be_Ga–Mn_Ga", "method": "Plane-wave PAW DFT, in a supercell of 300 sites with one k-point at Γ, Gaussian smearing of 0.01 eV and no symmetry, at 0 K and without vibrations, dispersion or spin–orbit coupling. Each charge starts from its own lowest site, structure and spin, which a search of many sites, rebonded shapes and random moves had found in r²SCAN and HSE06, without strain and with an older build. HSE06 relaxed the atoms to 0.005 eV/Å without strain, and to 0.01 at each strain of the series. DD-r²SCAN and r²SCAN each moved the atoms again, without strain. Each method has its own lattice and elastic constants, and its cutoff's middle is 510 eV in HSE06, 570 eV in DD-r²SCAN and 570 eV in r²SCAN. DD-r²SCAN is a dielectric-dependent global hybrid on r²SCAN, whose 18.4% of exact exchange is the inverse of r²SCAN's optical permittivity. G₀W₀ gives only the slope of the host's gap, on r²SCAN's orbitals and lattice and among 6×6×2 k-points, and warned that its gap or screening isn't converged. Each relaxed cell was searched for lower electronic states, with an open shell's net spin held. A strained one starts from the unstrained structure and magnetic order, so another form may come lower under strain. Dipoles come from the stress less the perfect supercell's, averaged over the defect's own symmetry. Charged formation energies have Kumagai and Oba's correction, with r²SCAN's static permittivity and its slope in the strain. Their dipoles take the band edge's own slope, in place of the program's estimated offset.", "known_error": "Against measurements, and as a share of their mean size, HSE06 missed the volumes of 12 dopants in Si, Ge, GaAs and diamond by 20% on average, the pressure shifts of 16 levels in Si, Ge, GaAs and InP by 19%, and the traceless dipoles of 6 defects in Si and diamond by 26%, with every clear sign right. Most of those levels' shifts are largely the band's own. No other host was checked, and so no oxide or nitride.", "definitions": "Strain and stress are positive in tension. The conventional cell's a lies along x and its b in the plane of x and y, and tensors are listed as xx, yy, zz, yz, xz and xy. The elastic dipole is minus the formation energy's slope in the strain, with the atoms' chemical potentials fixed. The relaxation volume is that energy's slope in the pressure, where 1 Å³ is 6.24 meV/GPa. It's the crystal's change of volume at a fixed number of sites. An atom's listed neighbours are only its nearest, and may leave out bonds that are over about a tenth longer. A charged defect's values depend on where its electrons go, and have the Fermi level tied to the valence band's top unless they name the conduction band. Where a strain splits either edge, dipoles and slopes take its mean, while the series takes the highest valence state and the lowest conduction one. Under biaxial strain the crystal is a film on the named plane with a free face, and under uniaxial stress a bar along the named direction with free sides, both by linear elasticity. Slopes are for the printed orientation under each equivalent plane or direction. The series takes at each sign the one that lowers the energy most, as if the defect could turn. Each charge is oriented and turned by itself, so the difference of two charges' printed slopes needn't be a level's. The values hold only for the printed form and its copies under the host's symmetry. Any form on an unlike site or along an unlike bond (basal instead of along c, or the reverse) wasn't strained, though it can lie close in energy and have slopes of the other sign.", "notes": ["By the search it can also take the charge -2, at which it wasn't strained.", "At a biaxial strain of -2% in HSE06, the charge 0 may have changed its form, as its energy is 77 meV lower than the stresses account for."], "host_crystal": {"space_group": "P6_3mc", "a_b_c_Å": {"HSE06": [3.185, 3.185, 5.178], "DD-r²SCAN": [3.171, 3.171, 5.157], "r²SCAN": [3.184, 3.184, 5.184]}, "volume_per_atom_Å3": {"HSE06": 11.37, "DD-r²SCAN": 11.23, "r²SCAN": 11.38}, "bulk_modulus_GPa": {"HSE06": 199, "DD-r²SCAN": 209, "r²SCAN": 196}, "elastic_constants_in_HSE06_GPa": {"C11": 368, "C12": 134, "C13": 96, "C33": 402, "C44": 101, "C66": 117}, "band_gap_eV": {"HSE06": 3.22, "DD-r²SCAN": 3.81, "r²SCAN": 2.37}, "gap_under_pressure_meV_per_GPa": {"HSE06": 38.6, "DD-r²SCAN": 37.6, "r²SCAN": 35.7, "G₀W₀": 46.2}, "dipole_to_add_per_unit_charge_for_the_conduction_band_in_HSE06_eV": [5.9, 5.9, 11.2, 0.0, 0.0, 0.0]}, "states": [{"charge": 1, "net_spin_μB": 2, "structure_in_HSE06": {"point_group_within_0.04_Å": "m", "in_words": "One Be has 3 N at 1.73 Å, and lies 0.33 Å from a site of Ga, which in the perfect crystal has 4 neighbours at a mean 1.95 Å. One Mn has 4 N at 1.71 to 1.84 Å, and lies on a site of Ga, which in the perfect crystal has 4 neighbours at a mean 1.95 Å. The largest moments, in μB, are 2.06 on Mn.", "nearest_atoms_Å": ["Be -0.78 0.45 -1.46", "Mn 0.78 -0.45 1.46", "N -0.64 0.37 0.95", "N 0.70 -0.40 -1.78", "N -0.78 2.15 -1.74", "N -2.26 -0.40 -1.74", "N 0.80 -2.18 0.86", "N 2.29 0.40 0.86", "N 0.82 -0.47 3.29"]}, "Bader_charges_and_volumes_in_HSE06": "Be +1.72 e and 1.8 Å³; Mn +1.69 e and 8.2 Å³; the perfect host's Ga +1.69 e and 9.1 Å³; the perfect host's N -1.69 e and 13.7 Å³", "elastic_dipole_eV": {"HSE06": [-10.5, -10.0, -6.3, -0.1, 0.3, 0.4], "DD-r²SCAN": [-10.4, -9.8, -6.9, -0.1, 0.2, 0.5], "r²SCAN": [-9.8, -9.3, -7.0, -0.1, 0.1, 0.4]}, "relaxation_volume_Å3": {"HSE06": -7.2, "DD-r²SCAN": -6.9, "r²SCAN": -7.1}, "relaxation_volume_with_the_Fermi_level_at_the_conduction_band_Å3": {"HSE06": -1.0, "DD-r²SCAN": -0.9, "r²SCAN": -1.4}, "slopes_of_the_formation_energy": {"meV_per_%_of_biaxial_strain": {"(0 0 1)": {"HSE06": 175, "DD-r²SCAN": 168, "r²SCAN": 158}}, "meV_per_%_of_strain_under_uniaxial_stress": {"[1 0 0], [0 1 0]": {"HSE06": 63, "DD-r²SCAN": 60, "r²SCAN": 56}, "[1 1 0]": {"HSE06": 53, "DD-r²SCAN": 50, "r²SCAN": 47}}}}, {"charge": 0, "net_spin_μB": 3, "structure_in_HSE06": {"point_group_within_0.04_Å": "m", "in_words": "One Be has 3 N at 1.77 to 1.78 Å and 1 N at 2.06 Å, and lies on a site of Ga, which in the perfect crystal has 4 neighbours at a mean 1.95 Å. One Mn has 4 N at 1.83 to 1.93 Å, and lies on a site of Ga, which in the perfect crystal has 4 neighbours at a mean 1.95 Å. The largest moments, in μB, are 2.96 on Mn.", "nearest_atoms_Å": ["Mn 0.77 0.45 1.33", "Be -0.77 -0.45 -1.33", "N 0.70 0.41 -1.82", "N -2.27 0.40 -1.80", "N -0.79 -2.17 -1.80", "N -0.72 -0.42 0.72", "N 0.81 0.46 3.22", "N 2.35 -0.50 0.77", "N 0.74 2.29 0.77"]}, "Bader_charges_and_volumes_in_HSE06": "Be +1.72 e and 1.8 Å³; Mn +1.65 e and 8.9 Å³", "elastic_dipole_eV": {"HSE06": [-10.7, -7.4, -10.1, 0.0, 0.0, -2.9], "DD-r²SCAN": [-10.4, -6.9, -10.4, 0.0, 0.0, -3.0], "r²SCAN": [-10.4, -7.2, -10.4, 0.0, 0.0, -2.8]}, "relaxation_volume_Å3": {"HSE06": -7.6, "DD-r²SCAN": -7.1, "r²SCAN": -7.6}, "slopes_of_the_formation_energy": {"meV_per_%_of_biaxial_strain": {"(0 0 1)": {"HSE06": 132, "DD-r²SCAN": 123, "r²SCAN": 127}}, "meV_per_%_of_strain_under_uniaxial_stress": {"[1 0 0], [1 1 0]": {"HSE06": 67, "DD-r²SCAN": 64, "r²SCAN": 64}, "[0 1 0]": {"HSE06": 1, "DD-r²SCAN": -4, "r²SCAN": 0}}}}, {"charge": -1, "net_spin_μB": 4, "structure_in_HSE06": {"point_group_within_0.04_Å": "m", "in_words": "One Be has 4 N at 1.82 to 1.83 Å, and lies on a site of Ga, which in the perfect crystal has 4 neighbours at a mean 1.95 Å. One Mn has 4 N at 1.92 to 2.04 Å, and lies on a site of Ga, which in the perfect crystal has 4 neighbours at a mean 1.95 Å. The largest moments, in μB, are 3.69 on Mn.", "nearest_atoms_Å": ["Mn -0.79 -0.46 -1.27", "Be 0.79 0.46 1.27", "N 2.27 -0.42 0.68", "N 0.77 2.18 0.68", "N -0.70 -0.40 0.64", "N 0.77 0.44 3.10", "N 0.79 0.46 -1.94", "N -0.84 -2.37 -1.97", "N -2.47 0.46 -1.97"]}, "Bader_charges_and_volumes_in_HSE06": "Be +1.72 e and 1.7 Å³; Mn +1.55 e and 9.8 Å³", "elastic_dipole_eV": {"HSE06": [-6.1, -6.4, -8.0, 1.0, 1.7, 0.3], "DD-r²SCAN": [-5.5, -5.9, -8.0, 0.8, 1.4, 0.3], "r²SCAN": [-6.6, -6.9, -7.9, 1.0, 1.7, 0.3]}, "relaxation_volume_Å3": {"HSE06": -5.5, "DD-r²SCAN": -5.0, "r²SCAN": -5.8}, "relaxation_volume_with_the_Fermi_level_at_the_conduction_band_Å3": {"HSE06": -11.7, "DD-r²SCAN": -11.0, "r²SCAN": -11.5}, "slopes_of_the_formation_energy": {"meV_per_%_of_biaxial_strain": {"(0 0 1)": {"HSE06": 86, "DD-r²SCAN": 76, "r²SCAN": 97}}, "meV_per_%_of_strain_under_uniaxial_stress": {"[1 0 0], [1 1 0]": {"HSE06": 27, "DD-r²SCAN": 23, "r²SCAN": 31}, "[0 1 0]": {"HSE06": 34, "DD-r²SCAN": 31, "r²SCAN": 37}}}}], "levels": [{"transition": "(+1/0)", "above_the_valence_band_eV": {"HSE06": 0.98, "DD-r²SCAN": 1.12, "r²SCAN": 0.89}, "growth_of_its_distance_from_the_valence_band_meV_per_GPa": {"HSE06": -2, "DD-r²SCAN": -1, "r²SCAN": -3}, "growth_of_its_distance_from_the_conduction_band_meV_per_GPa": {"HSE06": 41, "DD-r²SCAN": 39, "r²SCAN": 39}}, {"transition": "(0/-1)", "notes": ["These charges' lowest forms are different centres, on unlike sites, along unlike axes or with their parts exchanged. So this level and its shifts hold only if the defect can move from one to the other."], "above_the_valence_band_eV": {"HSE06": 1.35, "DD-r²SCAN": 1.54, "r²SCAN": 1.27}, "growth_of_its_distance_from_the_valence_band_meV_per_GPa": {"HSE06": 13, "DD-r²SCAN": 13, "r²SCAN": 11}, "growth_of_its_distance_from_the_conduction_band_meV_per_GPa": {"HSE06": 26, "DD-r²SCAN": 24, "r²SCAN": 24}}], "agreement_of_the_methods": "Each of the defect's volumes and slopes has 3 methods. Of the 16 that aren't close to zero, they agree on every sign, and their range is a median 10% of the largest size. They agree on the order of the charges' volumes.", "series_in_HSE06": {"hydrostatic_pressure": {"volume_change_%": [-1.5, 0.0, 1.5], "pressure_GPa": [3.09, 0.0, -2.88], "band_gap_eV": [3.341, 3.225, 3.11], "charge_+1": {"change_in_formation_energy_meV": [-142, 0, 127], "the_same_at_the_conduction_band_meV": [-26, 0, 12], "mean_distance_from_Be_to_its_3_nearest_N_Å": [1.726, 1.73, 1.736], "mean_distance_from_Mn_to_its_4_nearest_N_Å": [1.797, 1.803, 1.81]}, "charge_0": {"change_in_formation_energy_meV": [-147, 0, 134], "mean_distance_from_Be_to_its_3_nearest_N_Å": [1.772, 1.779, 1.782], "mean_distance_from_Mn_to_its_4_nearest_N_Å": [1.884, 1.892, 1.9]}, "charge_-1": {"change_in_formation_energy_meV": [-108, 0, 98], "mean_distance_from_Be_to_its_4_nearest_N_Å": [1.811, 1.825, 1.839], "mean_distance_from_Mn_to_its_4_nearest_N_Å": [1.974, 1.985, 1.996]}, "(+1/0)_above_the_valence_band_eV": [0.972, 0.976, 0.983], "(0/-1)_between_different_centres_above_the_valence_band_eV": [1.388, 1.348, 1.312]}, "biaxial_strain_on_(0 0 1)": {"strain_%": [-2.0, -1.0, 0.0, 1.0, 2.0], "stress_GPa": [-9.77, -4.71, 0.0, 4.37, 8.4], "volume_change_per_unit_strain": 1.52, "band_gap_eV": [3.321, 3.282, 3.225, 3.094, 2.944], "rise_of_the_valence_top_beyond_its_mean_slope_meV": [15, 4, 0, 62, 137], "charge_+1": {"change_in_formation_energy_meV": [-374, -181, 0, 226, 444], "the_same_at_the_conduction_band_meV": [-278, -124, 0, 96, 163], "mean_distance_from_Be_to_its_3_nearest_N_Å": [1.692, 1.711, 1.73, 1.752, 1.777], "mean_distance_from_Mn_to_its_4_nearest_N_Å": [1.788, 1.796, 1.803, 1.811, 1.82]}, "charge_0": {"change_in_formation_energy_meV": [-426, -142, 0, 122, 222], "mean_distance_from_Be_to_its_3_nearest_N_Å": [1.759, 1.753, 1.779, 1.806, 1.835], "mean_distance_from_Mn_to_its_4_nearest_N_Å": [1.878, 1.882, 1.892, 1.904, 1.916]}, "charge_-1": {"change_in_formation_energy_meV": [-261, -107, 0, 12, -12], "mean_distance_from_Be_to_its_4_nearest_N_Å": [1.793, 1.807, 1.825, 1.843, 1.861], "mean_distance_from_Mn_to_its_4_nearest_N_Å": [1.961, 1.973, 1.985, 1.997, 2.009]}, "(+1/0)_above_the_valence_band_eV": [0.924, 1.015, 0.976, 0.871, 0.754], "(0/-1)_between_different_centres_above_the_valence_band_eV": [1.513, 1.383, 1.348, 1.238, 1.115]}, "uniaxial_stress_along_[1 0 0]_unless_another_is_named": {"strain_%": [-1.0, 0.0, 1.0], "stress_GPa": [-3.15, 0.0, 3.02], "volume_change_per_unit_strain": 0.52, "band_gap_eV": [3.206, 3.225, 3.166], "rise_of_the_valence_top_beyond_its_mean_slope_meV": [39, 0, 36], "charge_+1": {"direction": ["[1 0 0]", null, "[1 1 0]"], "change_in_formation_energy_meV": [-26, 0, 86], "the_same_at_the_conduction_band_meV": [-45, 0, 27], "mean_distance_from_Be_to_its_3_nearest_N_Å": [1.724, 1.73, 1.737], "mean_distance_from_Mn_to_its_4_nearest_N_Å": [1.801, 1.803, 1.806]}, "charge_0": {"direction": ["[1 0 0]", null, "[0 1 0]"], "change_in_formation_energy_meV": [-79, 0, -1], "mean_distance_from_Be_to_its_3_nearest_N_Å": [1.769, 1.779, 1.788], "mean_distance_from_Mn_to_its_4_nearest_N_Å": [1.889, 1.892, 1.896]}, "charge_-1": {"direction": ["[0 1 0]", null, "[1 0 0]"], "change_in_formation_energy_meV": [-75, 0, -14], "mean_distance_from_Be_to_its_4_nearest_N_Å": [1.82, 1.825, 1.831], "mean_distance_from_Mn_to_its_4_nearest_N_Å": [1.981, 1.985, 1.988]}, "(+1/0)_above_the_valence_band_eV": [0.924, 0.976, 0.889], "(0/-1)_between_different_centres_above_the_valence_band_eV": [1.351, 1.348, 1.335]}}, "run_times": ["HSE06 relaxation and search for lower states of the perfect supercell, in the DFT code (300 atoms): 44 s on one H100.", "HSE06 relaxation and search for lower states, in the DFT code, 4 runs (300 atoms): 54 to 92 s each on one H100.", "HSE06 relaxations and searches for lower states under strain of the perfect supercell, in the DFT code, 5 runs (300 atoms): 83 to 145 s each on one H200.", "HSE06 relaxations and searches for lower states under strain, in the DFT code, 3 runs (300 atoms): 353 to 539 s each on one H100.", "DD-r²SCAN relaxation and search for lower states of the perfect supercell, in the DFT code (300 atoms): 58 s on one H200.", "DD-r²SCAN relaxation and search for lower states, in the DFT code, 3 runs (300 atoms): 76 to 104 s each on one H100.", "r²SCAN relaxation and search for lower states of the perfect supercell, in the DFT code (300 atoms): 103 s on 32 vCPUs (AMD EPYC).", "r²SCAN relaxation and search for lower states, in the DFT code, 3 runs (300 atoms): 312 to 392 s each on 32 vCPUs (AMD EPYC 9755)."]}